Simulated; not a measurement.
{"formula": "V5Zn", "space_group": "Cmmm", "property": "magnetic ground state among collinear orders", "method": {"name": "r²SCAN", "program": "dft", "known_error": "On metals of V to Ni other than oxides and halides in our tests, it told rightly whether a magnet has a net moment or is an antiferromagnet in 82 of 96, made strong magnets' net moments 14% too large on average, and gave moments to 13 of 22 that have no magnetic order. Its competing phases and elements may have used any of our builds. Put on one zero, their energies agreed within 0.13 meV per atom in nine of ten, but about one magnetic run in fifty ended in another state."}, "values": {"magnetic_order": "none", "kind_of_order_is_decided_in_this_method": true, "net_moment_μB_per_formula_unit": 0.0}, "structure": {"cell": {"a": 3.071, "b": 4.003, "c": 12.988}, "sites": [["V", "2a", 0, 0, 0], ["V", "4k", 0, 0, 0.331], ["V", "4l", 0, 0.5, 0.1684], ["Zn", "2c", 0.5, 0, 0.5]], "relaxed_in": "r²SCAN", "starting_structure": "a guess, made by putting other elements into another crystal's structure, and relaxing or resizing it with learned potentials"}, "ground_state": {"method": "r²SCAN", "program": "dft", "energy_above_hull_meV_per_atom": 10}, "notes_on_the_results": {"notes": ["No lower state came from starting with parallel or opposed spins. The first, coarse run had moments, which died in the relaxation."]}}